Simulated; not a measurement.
{"formula": "Y3Se4", "space_group": "C2/m", "property": "Bader charges", "method": {"name": "r²SCAN+rVV10, with Bader's analysis of the density", "program": "our DFT code", "known_error": "In our tests on over 100 crystals, our DFT code's and VASP's mean charges of an element differed by 0.01 e in the median, and by about 0.3 e at most, in perchlorates, where our DFT code's match a calculation with all the electrons."}, "notes": ["Sites are numbered by element in the order of the structure's list, and are given only where an element's atoms differ by 0.05 e or more.", "A Bader charge is not an oxidation state: in a salt it's usually smaller, and in an alloy it also counts how the atoms share the space.", "Our own script averages the atoms' charges, and gives any maximum of the density on a bond between two like atoms of a non-metal or metalloid to those atoms.", "Electrons between the atoms, as in an electride, count as an atom's unless the density has a maximum there."], "caution": "The crystal's structure or ground state is in some doubt; see the notes after the results.", "values": {"mean_charges_e": {"Y": 1.87, "Se": -1.4}, "charges_of_unlike_sites_e": {"Se1": -1.35, "Se2": -1.45}, "mean_basin_volumes_Å3": {"Y": 15.4, "Se": 35.4}}, "structure": {"cell": {"a": 13.394, "b": 4.062, "c": 7.047, "beta": 101.04}, "sites": [["Y", "2a", 0, 0, 0], ["Y", "4i", 0.2457, 0, 0.7428], ["Se", "4i", 0.127, 0, 0.3686], ["Se", "4i", 0.3758, 0, 0.1244]], "relaxed_in": "r²SCAN+rVV10", "starting_structure": "a guess, made by putting other elements into another crystal's structure, and relaxing or resizing it with learned potentials"}, "ground_state": {"method": "r²SCAN+rVV10", "program": "our DFT code", "energy_above_hull_meV_per_atom": 0, "magnetic_order": "none"}, "notes_on_the_results": {"notes": ["The remaining notes are on the crystal's structure and ground state.", "Learned potentials relaxed some other structures of this formula and put them higher, and DFT didn't calculate them, so one may still be lower."]}, "run_times": {"this_property": ["Our DFT code, r²SCAN+rVV10 single point with Bader charges (7 atoms, 432 k-points): 14 s on 16 vCPUs (AMD EPYC)."]}}